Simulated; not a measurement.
{"material": "Pm-3m LuMg(111) on P-3m1 Ba₅Nb₄O₁₅(0001)", "family": "metals on semiconductors and insulators", "design": {"substrate": "Ba5Nb4O15", "film": "LuMg", "fit": 1}, "method": "One abrupt interface between two stoichiometric slabs in vacuum, at 0 K, with the film strained to the substrate. The bulk runs that line the slabs up are on that build too, but HSE06's edges are from an earlier one, and keep the places that they have there against the middle of r²SCAN+rVV10's gap. Indices are on the axes of each space group's standard setting. Each crystal was relaxed beforehand in r²SCAN+rVV10 in VASP. The learned potential PET-MAD ranked its faces and endings, and with D3 chose the arrangement, and but for magnetic metals and some other magnets set the film's thinning and inner displacements and each slab's far face, which DFT holds as they are. On earlier builds of our DFT code (PAW, 480 eV, dipole correction), r²SCAN+rVV10 first relaxed up to 6 Å on each side of the interface, and the same atoms of each slab alone, for up to three pairs of endings. The values are those of the pair with the highest work of separation less the cost of its two cuts, which is the potential's less what the bare slabs gain in DFT. Band edges are those of the unstrained bulk crystals in HSE06, plus any spin–orbit shift, lined up by the atoms' potentials in each slab's middle, and followed to the interface along any field there. The spin–orbit shifts of Ba₅Nb₄O₁₅ are from r²SCAN in VASP.", "check_against_measurements": {"summary": "The barriers were compared with published measurements on 249 pairs, whatever face was measured and with a pair's two barriers related by its measured gap, and were 0.45 eV off for electrons and 0.53 for holes (root mean square), with the largest misses on wide gaps. Their differences between two substrates under one metal beat predicting none, though for electrons only narrowly without the gaps of over 5 eV, but those between two metals on one substrate didn't: they were 0.44 eV off against 0.38, though 70% of those measured at 0.2 eV or more had the right sign. The works were compared with those of 62 pairs, mostly from liquid drops on ceramics or glass and then raised by 28% (the median by which the solid metals' calculated surface energies exceed their liquids' measured surface tensions), and were 0.76 J/m² too high on average, most of all on nitrides, SiC and diamond, and their differences were worse than predicting none (1.04 against 0.54 J/m²). The dipole is unchecked. Where two metals' barriers were calculated to differ by 0.65 eV or more, the measured difference was typically a third of that, so a ranking of metals is the calculation's, and may not hold in real contacts. The 25 electron barriers that were calculated at 0.6 eV or less, with 1.5 eV or more for holes, were 0.5 eV too low on average. About a fifth of the library was added after this comparison: most of its magnets, ordered alloys and semimetals, every crystal of over 24 atoms, and those with Pr, Nd or a noble gas. Eleven electron barriers with those metals, seven of them Cr's, were then 0.77 eV off, or 0.43 without Cr on BN, which was 2.2 eV too low. Three more were stopped unfinished.", "properties": {"electron barrier": {"bar": "missed, with an error in a change of substrate of 0.63 eV, against a bar of 0.40 and 1.31 for predicting no change", "least_change_taken_as_resolved": "0.65 eV"}, "hole barrier": {"bar": "missed, with an error in a change of substrate of 0.80 eV, against a bar of 0.40 and 1.71 for predicting no change", "least_change_taken_as_resolved": "0.8 eV"}}, "failed": {"a barrier's change between two metals on one substrate": "an error of 0.44 eV, against a bar of 0.40 and 0.38 for predicting no change", "work of separation": "an error in a change of 1.04 J/m², against a bar of 0.45 and 0.54 for predicting no change"}}, "known_limit": "Against measurements of liquid metals on crystals with a gap, this method's works of separation did worse than predicting no change. They are those of ideal, clean faces, and can be many times the measured ones, above all on diamond, SiC and nitrides.", "warnings": ["Nothing tests how far the two crystals would react in time, or whether this interface could be grown. Other faces, endings or oxygen contents can give very different values."], "caution": "Some of these results are doubtful; see the notes after them.", "substrate": {"formula": "Ba5Nb4O15", "space_group": "P-3m1", "lattice_lengths_A": [5.789, 5.789, 11.753], "face": "(0001)", "cells_in_the_ending": 1, "outer_planes_before_relaxing": "Ba, O₃ at 0.5 Å, Nb at 1.3 Å, BaO₃ at 2.7 Å", "on_the_relaxed_bare_face": "each element's outermost atom lies at a depth of 0.0 Å for Ba, 0.3 Å for O and 1.1 Å for Nb", "hse06_gap_eV": 4.1, "r2scan_rvv10_gap_without_spin_orbit_coupling_eV": 3.18, "spin_orbit_coupling_included": true, "bare_ionisation_energy_eV": 5.91, "bare_electron_affinity_eV": 1.8}, "film": {"formula": "LuMg", "space_group": "Pm-3m", "lattice_lengths_A": [3.71, 3.71, 3.71], "face": "(111)", "cells_in_the_ending": 1, "outer_planes_before_relaxing": "Lu, Mg at 1.1 Å, Lu at 2.1 Å", "on_the_relaxed_bare_face": "each element's outermost atom lies at a depth of 0.0 Å for Lu and 1.1 Å for Mg", "note": "The lattice lengths are the unstrained crystal's, and the bare levels the strained film's.", "bare_work_function_eV": 2.77}, "fit": "4 cells of LuMg(111) on 3 of Ba₅Nb₄O₁₅(0001), with [1-10] along [1-100], in 87.1 Å² and 192 atoms; the film is strained by −4.4% and −4.4% in the plane and +1.9% along its normal", "values": {"electron_barrier_eV": 0.54, "hole_barrier_eV": 3.56, "work_of_separation_J_per_m2": 2.36, "shortest_distance_across_A": 2.07, "interface_dipole_eV": 0.42}, "standard_errors": {}, "definitions": {"electron_barrier_eV": "The substrate's conduction edge less the Fermi level.", "hole_barrier_eV": "The Fermi level less the substrate's valence edge.", "work_of_separation_J_per_m2": "The energy to part the interface into two relaxed slabs, with the film still strained.", "shortest_distance_across_A": "The shortest distance between an atom of the substrate and one of the film.", "interface_dipole_eV": "How far joining raises the film's levels against the substrate's, from where a common vacuum level puts them."}, "search": ["the learned potential PET-MAD, with D3's dispersion, relaxed 32 placings of 2 pairs of endings, and has a work of separation of 2.42 J/m² for this one", "Ba₅Nb₄O₁₅ ends, before relaxing and in one cell of its face, in Ba, O₃ at 0.5 Å, Nb at 1.3 Å, BaO₃ at 2.7 Å", "LuMg ends, before relaxing and in one cell of its face, in Lu, Mg at 1.1 Å, Lu at 2.1 Å"], "other_endings": ["in the same DFT with LuMg ending in Mg, Lu at 1.1 Å, Mg at 2.1 Å, which ranks 0.33 J/m² behind: electron barrier 0.55 eV, hole barrier 3.55 eV, dipole +1.15 eV and work of separation 2.02 J/m², with a bare work function of 3.51 eV for LuMg and Mg–O nearest across (its joined cell's furthest atom, of Lu, moved 3.74 Å; less sure, for a rearranged joined cell, a rearranged bare slab, the start of a reaction or of mixing and a slab that may have changed form)"], "bonding": "shortest distance across 2.07 Å (Lu–O, the film's atom first); contacts within 1.17 times their covalent radii and 0.7 Å of both atoms' shortest: Lu–O 13.8 per nm² at 2.07–2.28 Å, Mg–Ba 3.4 per nm² at 3.86–3.89 Å", "structure": {"cell_A": [[0.0, 10.027, 0.0], [-8.684, -5.013, 0.0], [0.0, 0.0, 50.4]], "symbols": "Ba O O O Nb Ba O O O Nb Ba O O O Nb O O O Ba Nb O O O Ba Ba O O O Nb Ba O O O Nb Ba O O O Nb O O O Ba Nb O O O Ba Ba O O O Nb Ba O O O Nb Ba O O O Nb O O O Ba Nb O O O Ba Ba O O O Nb Ba O O O Nb Ba O O O Nb O O O Ba Nb O O O Ba Ba O O O Nb Ba O O O Nb Ba O O O Nb O O O Ba Nb O O O Ba Ba O O O Nb Ba O O O Nb Ba O O O Nb O O O Ba Nb O O O Ba Mg Lu Mg Lu Mg Lu Mg Lu Mg Lu Mg Lu Mg Lu Mg Lu Mg Lu Mg Lu Mg Lu Mg Lu Mg Lu Mg Lu Mg Lu Mg Lu Mg Lu Mg Lu Mg Lu Mg Lu Mg Lu Mg Lu Mg Lu Mg Lu", "substrate_atoms": 144, "positions_from_the_learned_potential_A": [[-5.79, 3.35, 7.59], [-2.89, 3.38, 7.85], [-4.38, 0.83, 7.85], [-1.42, 0.81, 7.85], [-5.79, 0.0, 8.66], [-2.9, 1.67, 9.91], [-5.79, 1.72, 10.16], [-4.38, 4.15, 10.16], [-7.2, 4.16, 10.16], [-5.79, 3.34, 11.2], [-5.79, -0.0, 12.44], [-1.45, 2.51, 12.44], [-4.34, 2.51, 12.44], [-5.79, 5.01, 12.44], [-2.89, 1.67, 13.67], [-2.89, 3.32, 14.7], [-4.32, 0.85, 14.7], [-1.47, 0.85, 14.7], [-5.79, 3.34, 14.89], [-5.79, -0.0, 16.17], [-5.79, 1.65, 17.0], [-4.32, 4.19, 17.0], [-7.26, 4.19, 17.0], [-2.89, 1.67, 17.47], [-5.79, 3.34, 19.15], [-2.89, 3.37, 19.63], [-4.36, 0.82, 19.63], [-1.43, 0.82, 19.63], [-5.79, -0.0, 20.46], [-2.89, 1.67, 21.73], [-5.79, 1.7, 21.93], [-4.36, 4.17, 21.93], [-7.21, 4.17, 21.93], [-5.79, 3.34, 22.95], [-5.79, -0.0, 24.19], [-1.45, 2.51, 24.19], [-4.34, 2.51, 24.19], [-5.79, 5.01, 24.19], [-2.89, 1.67, 25.34], [-2.89, 3.34, 26.54], [-4.34, 0.84, 26.51], [-1.45, 0.84, 26.57], [-5.77, 3.34, 26.51], [-5.79, 0.0, 27.71], [-5.8, 1.65, 28.8], [-4.33, 4.18, 28.85], [-7.31, 4.2, 29.07], [-2.9, 1.65, 28.85], [-8.68, -1.67, 7.59], [-5.78, -1.64, 7.85], [-7.27, -4.19, 7.85], [-4.32, 5.82, 7.85], [-0.0, 0.0, 8.66], [-5.79, -3.34, 9.91], [-0.0, 1.72, 10.16], [-7.27, -0.86, 10.16], [-1.41, 4.16, 10.16], [-8.68, -1.67, 11.2], [0.0, 0.0, 12.44], [-4.34, 7.52, 12.44], [-7.24, -2.51, 12.44], [-0.0, 5.01, 12.44], [-5.79, -3.34, 13.67], [-5.79, -1.7, 14.7], [-7.21, 5.86, 14.7], [-4.36, 5.86, 14.7], [-0.0, 3.34, 14.89], [0.0, 0.0, 16.17], [-0.0, 1.65, 17.0], [-7.22, -0.82, 17.0], [-1.47, 4.19, 17.0], [-5.79, -3.34, 17.47], [-0.0, 3.34, 19.15], [-5.79, -1.65, 19.63], [-7.26, -4.19, 19.63], [-4.32, 5.84, 19.63], [0.0, 0.0, 20.46], [-5.79, -3.34, 21.73], [-8.68, -3.32, 21.93], [-7.26, -0.85, 21.93], [-1.43, 4.17, 21.93], [-0.0, 3.34, 22.95], [0.0, 0.0, 24.19], [-4.34, 7.52, 24.19], [-7.24, -2.51, 24.19], [-0.0, 5.01, 24.19], [-5.79, 6.68, 25.34], [-5.79, -1.68, 26.51], [-7.23, 5.85, 26.57], [-4.35, 5.85, 26.54], [-0.01, 3.35, 26.51], [-8.68, 5.01, 27.74], [-8.66, -3.42, 29.07], [-7.21, -0.84, 28.8], [-1.45, 4.17, 28.84], [-5.8, -3.33, 28.85], [-2.89, -1.67, 7.59], [-8.68, 3.38, 7.85], [-1.48, 5.84, 7.85], [-7.21, 0.81, 7.85], [-2.9, 5.01, 8.66], [-0.0, 6.69, 9.91], [-2.9, 6.73, 10.16], [-1.48, 9.17, 10.16], [-4.3, -0.86, 10.16], [-2.89, -1.67, 11.2], [-2.89, 5.01, 12.44], [-7.24, 2.51, 12.44], [-1.45, 7.52, 12.44], [-2.89, -0.0, 12.44], [-8.68, 1.67, 13.67], [-8.68, 3.32, 14.7], [-1.43, 5.86, 14.7], [-7.26, 0.85, 14.7], [-2.89, 8.36, 14.89], [-2.89, 5.01, 16.17], [-2.89, 6.66, 17.0], [-1.43, 9.2, 17.0], [-4.36, -0.82, 17.0], [-8.68, 1.67, 17.47], [-2.89, 8.36, 19.15], [-0.0, 8.38, 19.63], [-1.47, 5.84, 19.63], [-7.22, 0.82, 19.63], [-2.89, 5.01, 20.46], [-8.68, 1.67, 21.73], [-2.89, 6.71, 21.93], [-1.47, -0.85, 21.93], [-4.32, -0.85, 21.93], [-2.89, 8.36, 22.95], [-2.89, 5.01, 24.19], [-7.24, 2.51, 24.19], [-1.45, 7.52, 24.19], [-2.89, -0.0, 24.19], [-0.0, 6.68, 25.34], [-0.0, 8.35, 26.57], [-1.44, 5.85, 26.54], [-7.24, 0.84, 26.51], [-2.9, 8.34, 26.5], [-2.89, 5.01, 27.77], [-2.89, 6.67, 28.84], [-1.39, -0.78, 29.07], [-4.35, -0.82, 28.8], [-8.66, 1.67, 28.85], [-2.89, -0.01, 42.81], [-1.44, 7.51, 41.65], [-4.34, 7.51, 40.86], [-2.89, -0.01, 39.73], [-1.44, 7.51, 38.53], [-4.34, 7.51, 37.54], [-2.89, -0.01, 36.45], [-1.47, 7.49, 35.38], [-4.42, 7.45, 34.16], [-2.86, -0.21, 33.24], [-1.13, 7.35, 32.33], [-3.0, -1.69, 30.14], [-2.89, 5.0, 42.81], [-1.44, 2.49, 41.65], [-4.34, 2.49, 40.86], [-2.89, 5.0, 39.73], [-1.44, 2.49, 38.53], [-4.34, 2.49, 37.54], [-2.89, 5.0, 36.45], [-1.45, 2.53, 35.38], [-4.25, 2.45, 34.16], [-2.89, 5.0, 33.19], [-1.73, 2.3, 32.33], [-5.71, 3.26, 30.14], [-7.23, -2.52, 42.81], [-5.78, 5.0, 41.65], [-8.68, 5.0, 40.86], [-7.23, -2.52, 39.73], [-5.78, 5.0, 38.53], [-8.68, 5.0, 37.54], [-7.23, -2.52, 36.45], [-5.76, 4.99, 35.39], [-8.67, 5.0, 34.28], [-7.41, -2.44, 33.24], [-5.81, 5.34, 32.34], [-8.68, 5.01, 30.77], [-7.23, 2.5, 42.81], [-5.78, -0.01, 41.65], [-8.68, -0.01, 40.86], [-7.23, 2.5, 39.73], [-5.78, -0.01, 38.53], [-8.68, -0.01, 37.54], [-7.23, 2.49, 36.45], [-5.78, -0.01, 35.3], [-0.0, 5.1, 34.17], [-7.08, 2.61, 33.24], [-5.78, 0.0, 31.92], [-8.64, -1.57, 30.14]], "relaxed_positions_A": [[-5.79, 3.35, 7.59], [-2.89, 3.38, 7.85], [-4.38, 0.83, 7.85], [-1.42, 0.81, 7.85], [-5.79, 0.0, 8.66], [-2.9, 1.67, 9.91], [-5.79, 1.72, 10.16], [-4.38, 4.15, 10.16], [-7.2, 4.16, 10.16], [-5.79, 3.34, 11.2], [-5.79, 0.0, 12.44], [-1.45, 2.51, 12.44], [-4.34, 2.51, 12.44], [-5.79, 5.01, 12.44], [-2.89, 1.67, 13.67], [-2.89, 3.32, 14.7], [-4.32, 0.85, 14.7], [-1.47, 0.85, 14.7], [-5.79, 3.34, 14.89], [-5.79, 0.0, 16.17], [-5.79, 1.65, 17.0], [-4.32, 4.19, 17.0], [-7.26, 4.19, 17.0], [-2.89, 1.67, 17.47], [-5.79, 3.34, 19.15], [-2.89, 3.37, 19.63], [-4.36, 0.82, 19.63], [-1.43, 0.82, 19.63], [-5.79, 0.0, 20.46], [-2.89, 1.67, 21.73], [-5.79, 1.7, 21.93], [-4.36, 4.17, 21.93], [-7.21, 4.17, 21.93], [-5.79, 3.34, 22.95], [-5.79, 0.0, 24.19], [-1.45, 2.51, 24.19], [-4.34, 2.51, 24.19], [-5.79, 5.01, 24.19], [-2.89, 1.67, 25.34], [-2.9, 3.35, 26.54], [-4.35, 0.84, 26.51], [-1.45, 0.84, 26.57], [-5.77, 3.34, 26.5], [-5.79, 0.0, 27.71], [-5.8, 1.66, 28.81], [-4.35, 4.17, 28.85], [-7.34, 4.21, 29.1], [-2.91, 1.69, 28.8], [-8.68, -1.67, 7.59], [-5.78, -1.64, 7.85], [-7.27, -4.19, 7.85], [-4.32, 5.82, 7.85], [-0.0, 0.0, 8.66], [-5.79, -3.34, 9.91], [-0.0, 1.72, 10.16], [-7.27, -0.86, 10.16], [-1.41, 4.16, 10.16], [-8.68, -1.67, 11.2], [0.0, 0.0, 12.44], [-4.34, 7.52, 12.44], [-7.24, -2.51, 12.44], [0.0, 5.01, 12.44], [-5.79, -3.34, 13.67], [-5.79, -1.7, 14.7], [-7.21, 5.86, 14.7], [-4.36, 5.86, 14.7], [0.0, 3.34, 14.89], [0.0, 0.0, 16.17], [0.0, 1.65, 17.0], [-7.22, -0.82, 17.0], [-1.47, 4.19, 17.0], [-5.79, -3.34, 17.47], [0.0, 3.34, 19.15], [-5.79, -1.65, 19.63], [-7.26, -4.19, 19.63], [-4.32, 5.84, 19.63], [0.0, 0.0, 20.46], [-5.79, -3.34, 21.73], [-8.68, -3.32, 21.93], [-7.26, -0.85, 21.93], [-1.43, 4.17, 21.93], [0.0, 3.34, 22.95], [0.0, 0.0, 24.19], [-4.34, 7.52, 24.19], [-7.24, -2.51, 24.19], [0.0, 5.01, 24.19], [-5.79, 6.68, 25.34], [-5.78, -1.67, 26.52], [-7.23, 5.85, 26.57], [-4.34, 5.85, 26.54], [-0.01, 3.36, 26.5], [-8.69, 5.02, 27.7], [-8.66, -3.43, 29.1], [-7.22, -0.84, 28.8], [-1.45, 4.18, 28.85], [-5.77, -3.34, 28.8], [-2.89, -1.67, 7.59], [-8.68, 3.38, 7.85], [-1.48, 5.84, 7.85], [-7.21, 0.81, 7.85], [-2.9, 5.01, 8.66], [-0.0, 6.69, 9.91], [-2.9, 6.73, 10.16], [-1.48, 9.17, 10.16], [-4.3, -0.86, 10.16], [-2.89, -1.67, 11.2], [-2.89, 5.01, 12.44], [-7.24, 2.51, 12.44], [-1.45, 7.52, 12.44], [-2.89, 0.0, 12.44], [-8.68, 1.67, 13.67], [-8.68, 3.32, 14.7], [-1.43, 5.86, 14.7], [-7.26, 0.85, 14.7], [-2.89, 8.36, 14.89], [-2.89, 5.01, 16.17], [-2.89, 6.66, 17.0], [-1.43, 9.2, 17.0], [-4.36, -0.82, 17.0], [-8.68, 1.67, 17.47], [-2.89, 8.36, 19.15], [0.0, 8.38, 19.63], [-1.47, 5.84, 19.63], [-7.22, 0.82, 19.63], [-2.89, 5.01, 20.46], [-8.68, 1.67, 21.73], [-2.89, 6.71, 21.93], [-1.47, -0.85, 21.93], [-4.32, -0.85, 21.93], [-2.89, 8.36, 22.95], [-2.89, 5.01, 24.19], [-7.24, 2.51, 24.19], [-1.45, 7.52, 24.19], [-2.89, 0.0, 24.19], [-0.0, 6.69, 25.34], [-0.0, 8.35, 26.57], [-1.45, 5.85, 26.54], [-7.24, 0.83, 26.52], [-2.91, 8.34, 26.5], [-2.9, 5.01, 27.76], [-2.91, 6.69, 28.85], [-1.38, -0.77, 29.1], [-4.35, -0.81, 28.81], [-8.69, 1.66, 28.8], [-2.9, -0.02, 42.99], [-1.45, 7.5, 41.83], [-4.34, 7.5, 41.05], [-2.89, -0.01, 39.91], [-1.45, 7.5, 38.71], [-4.34, 7.5, 37.72], [-2.89, -0.02, 36.63], [-1.48, 7.52, 35.57], [-4.45, 7.43, 34.42], [-2.89, -0.23, 33.42], [-1.12, 7.37, 32.43], [-2.99, -1.67, 30.1], [-2.9, 5.0, 42.99], [-1.45, 2.49, 41.83], [-4.34, 2.49, 41.05], [-2.89, 5.0, 39.91], [-1.45, 2.49, 38.71], [-4.34, 2.49, 37.72], [-2.89, 5.0, 36.63], [-1.42, 2.52, 35.57], [-4.22, 2.44, 34.4], [-2.9, 5.0, 33.41], [-1.72, 2.3, 32.44], [-5.74, 3.27, 30.1], [-7.24, -2.52, 42.99], [-5.79, 5.0, 41.83], [-8.68, 4.99, 41.05], [-7.24, -2.52, 39.91], [-5.79, 5.0, 38.71], [-8.68, 5.0, 37.72], [-7.24, -2.52, 36.63], [-5.76, 4.97, 35.57], [-8.67, 5.0, 34.4], [-7.43, -2.39, 33.41], [-5.83, 5.34, 32.45], [-8.69, 5.02, 30.75], [-7.24, 2.49, 42.99], [-5.79, -0.02, 41.83], [-8.68, -0.02, 41.05], [-7.24, 2.49, 39.91], [-5.79, -0.02, 38.71], [-8.68, -0.02, 37.72], [-7.24, 2.49, 36.63], [-5.79, -0.01, 35.5], [-0.02, 5.13, 34.41], [-7.03, 2.6, 33.42], [-5.78, -0.02, 32.05], [-8.64, -1.59, 30.11]], "largest_force_eV_per_A": 0.028}, "notes_on_the_results": {"warnings": ["The joined cell has rearranged, moving an atom of Lu in LuMg by 1.9 Å, and another search could end elsewhere.", "The crystals have begun to react or mix, and the values include that. These atoms have lost at least half of their shortest bonds to their own crystal, and are bonded to the other: 3 Lu of LuMg (from Mg to O).", "The 4f electrons of Lu are held in the core, as for a trivalent atom. The earlier builds, which ran the first relaxations and any first HSE06 run, had pslibrary's PAW files with an added f projector that was set by agreement with VASP."]}, "run_times": ["structure search with the learned potential PET-MAD and D3 (192 atoms): 630 s on 16 vCPUs (AMD EPYC).", "r²SCAN+rVV10 potentials and edges of a bulk crystal in our DFT code (24 atoms): 6 s on 16 vCPUs (AMD EPYC).", "HSE06 band edges of a bulk crystal in our DFT code (24 atoms): 9 s on 60 vCPUs (AMD EPYC).", "r²SCAN+rVV10 relaxation of a slab in our DFT code, 4 runs (48 to 192 atoms): 157 to 6,870 s each on 16 vCPUs (AMD EPYC).", "r²SCAN+rVV10 single point of a slab in our DFT code, 2 runs (192 atoms): 1,985 to 3,685 s each on 60 vCPUs (Intel Xeon).", "r²SCAN+rVV10 relaxation of a slab in our DFT code (144 atoms): 151 s on 16 vCPUs (AMD EPYC).", "r²SCAN+rVV10 single point of a slab in our DFT code (144 atoms): 218 s on 16 vCPUs (AMD EPYC).", "r²SCAN+rVV10 single point of a slab in our DFT code, 2 runs (48 atoms): 102 to 167 s each on 16 vCPUs (AMD EPYC).", "r²SCAN+rVV10 single point of a slab in our DFT code, 2 runs (192 atoms): 473 to 970 s each on 32 vCPUs (Intel Xeon).", "r²SCAN+rVV10 single point of a slab in our DFT code (144 atoms): 588 s on 16 vCPUs (Intel Xeon).", "r²SCAN+rVV10 single point of a slab in our DFT code, 2 runs (48 atoms): 92 to 212 s each on 8 vCPUs (AMD EPYC, Intel Xeon).", "potentials and band edges of a bulk crystal in our DFT code, in r²SCAN+rVV10 (24 atoms): 9 s on 16 vCPUs (AMD EPYC).", "HSE06 band edges of Ba₅Nb₄O₁₅, at listed points and over the zone, in our DFT code (24 atoms): 21 s on 16 vCPUs (AMD EPYC)."]}